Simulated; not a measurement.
{"material": "Pa-3 FeS₂(100) on Pm-3m SrTiO₃(100)", "family": "junctions of semiconductors and insulators", "design": {"substrate": "SrTiO3", "film": "FeS2", "fit": 1}, "method": "One abrupt interface between two stoichiometric slabs in vacuum, at 0 K, with the film strained to the substrate. Indices are on the axes of each space group's standard setting. Each crystal was relaxed beforehand in r²SCAN+rVV10 in VASP. The learned potential PET-MAD ranked its faces and endings, and with D3 chose the arrangement, and but for magnetic metals and some other magnets set the film's thinning and inner displacements and each slab's far face, which DFT holds as they are. r²SCAN+rVV10 in our DFT code (PAW, 480 eV, dipole correction) relaxed up to 6 Å on each side of the interface, and the same atoms of each slab alone, for up to three pairs of endings. The values are those of the pair with the highest work of separation less the cost of its two cuts, which is the potential's less what the bare slabs gain in DFT. Band edges are those of the unstrained bulk crystals in HSE06, plus any spin–orbit shift from r²SCAN in VASP, lined up by the atoms' potentials in each slab's middle, and followed to the interface along any field there.", "check_against_measurements": {"summary": "The valence offsets were compared with published measurements on 103 pairs, whatever face was measured, and the conduction offsets on 40, many of them derived from measured gaps. They were 0.91 and 0.93 eV off (root mean square). Half of the valence offsets were within 0.38 eV, but 19 missed by over 1 eV, and the worst by 3.9 eV. Sorted afterwards, those with a face that is said to be made neutral by a partly filled plane, or with a warning of a field, did no better than predicting no change, and those with a gap of over 6 eV were about 1.2 eV off. The work and the dipole are unchecked. About a fifth of the library was added after this comparison: most of its magnets, ordered alloys and semimetals, every crystal of over 24 atoms, and those with Pr, Nd or a noble gas.", "properties": {"valence offset": {"bar": "missed, with a mean error in a change of 0.92 eV, against a bar of 0.35 and 1.76 for predicting no change", "least_change_taken_as_resolved": "0.95 eV"}, "conduction offset": {"bar": "missed, with a mean error in a change of 0.70 eV, against a bar of 0.35 and 1.42 for predicting no change", "least_change_taken_as_resolved": "0.95 eV"}}}, "warnings": ["Nothing tests how far the two crystals would react in time, or whether this interface could be grown. Other faces, endings or oxygen contents can give very different values."], "substrate": {"formula": "SrTiO3", "space_group": "Pm-3m", "lattice_lengths_A": [3.902, 3.902, 3.902], "face": "(100)", "cells_in_the_ending": 1, "outer_planes_before_relaxing": "TiO₂, SrO at 2.0 Å", "on_the_relaxed_bare_face": "each element's outermost atom lies at a depth of 0.0 Å for O, 0.1 Å for Ti and 1.8 Å for Sr", "hse06_gap_eV": 3.34, "r2scan_rvv10_gap_without_spin_orbit_coupling_eV": 2.27, "spin_orbit_coupling_included": true, "bare_ionisation_energy_eV": 7.15, "bare_electron_affinity_eV": 3.82}, "film": {"formula": "FeS2", "space_group": "Pa-3", "lattice_lengths_A": [5.389, 5.389, 5.389], "face": "(100)", "cells_in_the_ending": 1, "outer_planes_before_relaxing": "S₂, Fe₂ at 0.6 Å, S₂ at 1.2 Å, S₂ at 2.7 Å", "on_the_relaxed_bare_face": "each element's outermost atom lies at a depth of 0.0 Å for S and 0.7 Å for Fe", "note": "The lattice lengths are the unstrained crystal's, and the bare levels the strained film's.", "hse06_gap_eV": 2.24, "r2scan_rvv10_gap_without_spin_orbit_coupling_eV": 0.92, "spin_orbit_coupling_included": false, "bare_ionisation_energy_eV": 6.46, "bare_electron_affinity_eV": 4.22}, "fit": "1 cell of FeS₂(100) on 2 of SrTiO₃(100), with [001] along [011], in 30.5 Å² and 104 atoms; the film is strained by +2.4% and +2.4% in the plane and −0.6% along its normal", "values": {"valence_offset_eV": 0.09, "conduction_offset_eV": -1.01, "work_of_separation_J_per_m2": 0.9, "shortest_distance_across_A": 2.6, "interface_dipole_eV": -0.6, "alignment": "between types I and II, as the two valence edges are nearly level"}, "standard_errors": {}, "definitions": {"valence_offset_eV": "The film's valence edge less the substrate's.", "conduction_offset_eV": "The film's conduction edge less the substrate's.", "work_of_separation_J_per_m2": "The energy to part the interface into two relaxed slabs, with the film still strained.", "shortest_distance_across_A": "The shortest distance between an atom of the substrate and one of the film.", "interface_dipole_eV": "How far joining raises the film's levels against the substrate's, from where a common vacuum level puts them."}, "search": ["the learned potential PET-MAD, with D3's dispersion, relaxed 32 placings of 2 pairs of endings, and has a work of separation of 0.94 J/m² for this one", "SrTiO₃ ends, before relaxing and in one cell of its face, in TiO₂, SrO at 2.0 Å", "FeS₂ ends, before relaxing and in one cell of its face, in S₂, Fe₂ at 0.6 Å, S₂ at 1.2 Å, S₂ at 2.7 Å"], "other_endings": ["in the same DFT with SrTiO₃ ending in SrO, TiO₂ at 2.0 Å, which ranks 0.21 J/m² behind: valence offset −0.91 eV, conduction offset −2.01 eV, dipole +0.96 eV and work of separation 0.70 J/m², with a bare ionisation energy of 4.59 eV for SrTiO₃ and S–Sr nearest across (its joined cell's furthest atom, of Sr, moved 0.22 Å; less sure, for a field in a slab)"], "bonding": "shortest distance across 2.60 Å (S–Ti, the film's atom first); contacts within 1.17 times their covalent radii and 0.7 Å of both atoms' shortest: S–Ti 6.6 per nm² at 2.60 Å", "structure": {"cell_A": [[3.902, 3.902, 0.0], [-3.902, 3.902, 0.0], [0.0, 0.0, 56.0]], "symbols": "Sr O Ti O O Sr O Ti O O Sr O Ti O O Sr O Ti O O Sr O Ti O O Sr O Ti O O Sr O Ti O O Sr O Ti O O Sr O Ti O O Sr O Ti O O S S Fe Fe S S S S Fe Fe S S S S Fe Fe S S S S Fe Fe S S S S Fe Fe S S S S Fe Fe S S S S Fe Fe S S S S Fe Fe S S S S Fe Fe S S", "substrate_atoms": 50, "positions_from_the_learned_potential_A": [[-3.9, 3.9, 6.98], [-1.95, 5.85, 6.77], [1.95, 1.95, 8.67], [-0.0, 1.95, 8.72], [-1.95, 3.9, 8.72], [-3.9, 3.9, 10.72], [-1.95, 5.85, 10.68], [1.95, 1.95, 12.62], [-0.0, 1.95, 12.62], [-1.95, 3.9, 12.62], [0.0, 0.0, 14.57], [1.95, 1.95, 14.57], [1.95, 1.95, 16.52], [-0.0, 1.95, 16.52], [-1.95, 3.9, 16.52], [0.0, 0.0, 18.47], [1.95, 1.95, 18.47], [1.88, 1.93, 20.42], [0.02, 2.07, 20.34], [-2.03, 3.92, 20.47], [-0.05, 7.73, 22.43], [1.86, 2.09, 22.35], [1.84, 1.88, 24.24], [0.05, 2.11, 24.43], [-2.03, 3.95, 24.12], [0.0, 3.9, 6.98], [1.95, 5.85, 6.77], [-1.95, 1.95, 8.67], [-0.0, 5.85, 8.72], [1.95, 3.9, 8.72], [0.0, 3.9, 10.72], [1.95, 5.85, 10.68], [1.95, 5.85, 12.62], [-0.0, 5.85, 12.62], [1.95, 3.9, 12.62], [-0.0, 3.9, 14.57], [1.95, 5.85, 14.57], [1.95, 5.85, 16.52], [-0.0, 5.85, 16.52], [1.95, 3.9, 16.52], [-0.0, 3.9, 18.47], [1.95, 5.85, 18.47], [1.91, 5.79, 20.42], [0.02, 5.76, 20.47], [2.08, 3.91, 20.34], [-0.08, 3.85, 22.43], [-1.81, 1.86, 22.35], [1.88, 5.74, 24.24], [0.05, 5.78, 24.12], [2.11, 3.95, 24.43], [1.65, 4.6, 49.23], [0.69, 1.65, 49.23], [3.6, 3.68, 48.54], [-0.22, 3.6, 48.54], [-2.24, 2.57, 48.14], [-1.33, 5.56, 48.14], [0.59, 3.59, 46.58], [-0.31, 0.59, 46.58], [1.63, 1.64, 45.99], [1.64, 5.54, 45.99], [-1.22, 3.59, 45.38], [-0.32, 6.58, 45.38], [1.64, 4.65, 43.94], [0.75, 1.64, 43.94], [-0.31, 7.49, 43.33], [-0.31, 3.59, 43.33], [-2.26, 2.53, 42.72], [-1.37, 5.54, 42.72], [0.58, 3.59, 41.26], [-0.31, 0.58, 41.26], [-2.26, 5.54, 40.65], [1.64, 5.54, 40.65], [-1.2, 3.59, 40.04], [-0.31, 6.6, 40.04], [1.64, 4.65, 38.58], [0.75, 1.64, 38.58], [-0.31, 7.49, 37.97], [-0.31, 3.59, 37.97], [-2.26, 2.53, 37.36], [-1.37, 5.54, 37.36], [0.58, 3.59, 35.9], [-0.31, 0.58, 35.9], [-2.26, 5.54, 35.29], [1.64, 5.54, 35.29], [-1.2, 3.59, 34.68], [-0.31, 6.6, 34.68], [1.64, 4.65, 33.22], [0.75, 1.64, 33.22], [-0.31, 7.49, 32.61], [-0.31, 3.59, 32.61], [-2.26, 2.53, 32.0], [-1.37, 5.54, 32.0], [0.59, 3.59, 30.56], [-0.31, 0.59, 30.56], [-2.25, 5.54, 29.95], [1.64, 5.55, 29.95], [-1.2, 3.59, 29.35], [-0.31, 6.6, 29.35], [1.62, 4.6, 27.83], [0.7, 1.62, 27.83], [-0.33, 7.41, 27.39], [-0.4, 3.57, 27.39], [-2.27, 2.57, 26.75], [-1.33, 5.53, 26.75]], "relaxed_positions_A": [[-3.9, 3.9, 6.98], [-1.95, 5.85, 6.77], [1.95, 1.95, 8.67], [-0.0, 1.95, 8.72], [-1.95, 3.9, 8.72], [-3.9, 3.9, 10.72], [-1.95, 5.85, 10.68], [1.95, 1.95, 12.62], [0.0, 1.95, 12.62], [-1.95, 3.9, 12.62], [0.0, 0.0, 14.57], [1.95, 1.95, 14.57], [1.95, 1.95, 16.52], [0.0, 1.95, 16.52], [-1.95, 3.9, 16.52], [0.0, 0.0, 18.47], [1.95, 1.95, 18.47], [1.89, 1.93, 20.41], [0.02, 2.06, 20.34], [-2.02, 3.92, 20.48], [-0.03, 7.73, 22.42], [1.85, 2.12, 22.37], [1.86, 1.9, 24.24], [0.06, 2.18, 24.5], [-2.04, 3.97, 24.13], [0.0, 3.9, 6.98], [1.95, 5.85, 6.77], [-1.95, 1.95, 8.67], [-0.0, 5.85, 8.72], [1.95, 3.9, 8.72], [0.0, 3.9, 10.72], [1.95, 5.85, 10.68], [1.95, 5.85, 12.62], [0.0, 5.85, 12.62], [1.95, 3.9, 12.62], [0.0, 3.9, 14.57], [1.95, 5.85, 14.57], [1.95, 5.85, 16.52], [0.0, 5.85, 16.52], [1.95, 3.9, 16.52], [0.0, 3.9, 18.47], [1.95, 5.85, 18.47], [1.92, 5.8, 20.41], [0.02, 5.78, 20.48], [2.06, 3.92, 20.35], [-0.08, 3.87, 22.43], [-1.78, 1.86, 22.37], [1.9, 5.76, 24.24], [0.06, 5.76, 24.13], [2.18, 3.97, 24.5], [1.62, 4.56, 49.24], [0.66, 1.62, 49.24], [3.57, 3.65, 48.56], [-0.25, 3.56, 48.56], [-2.27, 2.54, 48.16], [-1.36, 5.53, 48.15], [0.55, 3.56, 46.6], [-0.34, 0.55, 46.6], [1.6, 1.61, 46.0], [1.6, 5.5, 46.0], [-1.25, 3.56, 45.4], [-0.35, 6.55, 45.4], [1.61, 4.62, 43.95], [0.72, 1.61, 43.95], [-0.34, 7.46, 43.34], [-0.34, 3.56, 43.34], [-2.29, 2.5, 42.74], [-1.4, 5.51, 42.73], [0.55, 3.56, 41.27], [-0.34, 0.55, 41.27], [-2.29, 5.51, 40.66], [1.61, 5.51, 40.67], [-1.23, 3.56, 40.05], [-0.34, 6.57, 40.05], [1.61, 4.62, 38.59], [0.72, 1.61, 38.59], [-0.34, 7.46, 37.98], [-0.34, 3.56, 37.98], [-2.29, 2.5, 37.38], [-1.4, 5.51, 37.37], [0.55, 3.56, 35.91], [-0.34, 0.55, 35.91], [-2.29, 5.51, 35.3], [1.61, 5.51, 35.31], [-1.23, 3.56, 34.69], [-0.34, 6.57, 34.69], [1.61, 4.62, 33.24], [0.72, 1.61, 33.23], [-0.34, 7.46, 32.62], [-0.34, 3.56, 32.63], [-2.29, 2.5, 32.02], [-1.4, 5.51, 32.01], [0.55, 3.55, 30.56], [-0.35, 0.55, 30.56], [-2.3, 5.5, 29.94], [1.6, 5.5, 29.94], [-1.24, 3.56, 29.34], [-0.34, 6.56, 29.34], [1.59, 4.58, 27.82], [0.68, 1.58, 27.82], [-0.37, 7.38, 27.34], [-0.42, 3.53, 27.34], [-2.3, 2.55, 26.73], [-1.35, 5.51, 26.73]], "largest_force_eV_per_A": 0.04}, "run_times": ["structure search with the learned potential PET-MAD and D3 (104 atoms): 196 s on 16 vCPUs (Intel Xeon).", "r²SCAN+rVV10 potentials and edges of a bulk crystal in our DFT code, 2 runs (5 to 12 atoms): 4 to 13 s each on 16 vCPUs (AMD EPYC).", "HSE06 band edges of a bulk crystal in our DFT code, 2 runs (5 to 12 atoms): 5 to 9 s each on 16 vCPUs (AMD EPYC, Intel Xeon).", "r²SCAN+rVV10 relaxation of a slab in our DFT code, 5 runs (50 to 104 atoms): 55 to 678 s each on 16 vCPUs (AMD EPYC, Intel Xeon).", "r²SCAN+rVV10 single point of a slab in our DFT code, 5 runs (50 to 104 atoms): 17 to 341 s each on 16 vCPUs (AMD EPYC, Intel Xeon)."]}